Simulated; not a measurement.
{"series": "added HX (10.7 per nm², or 14/3 for each (1×1) cell of the unreconstructed face), on bare monoclinic HfO₂(-111)", "what_changes": "the halogen X", "about": "These values are gathered from the members' own records, and the series may have further members that aren't given here. A pair of members is compared in the methods that have both. The methods disagree on it if two put it in opposite orders, each by more than any stated margin, and it's otherwise too close to tell if one is within that margin. Signs are counted likewise. A percentage is null where the mean size is within the margin. Agreement between methods doesn't show that they're right.", "quantities": [{"quantity": "the mean energy of HX(g) → HX(surface, split or whole), in eV", "methods_and_checks": ["r²SCAN+rVV10, on the lowest structures that a search on learned potentials and DFT's relaxations found. A mean or a change counts from the starting surface. RPBE, rev-vdW-DF2 and HSE06 are single points on the r²SCAN+rVV10 structures and lattice, and of those only rev-vdW-DF2 has dispersion. The cell keeps the untreated lattice, so a modified layer can be strained. Energies have no zero-point, thermal or spin–orbit terms, and none is a barrier. These values haven't been checked against measurements."], "members": [{"member": "F", "note": "Back bonds broken in the cell: 14. Added atoms that lie beneath a neighbour, other than H on N, O or a halogen: 1. Atoms other than H, N, O, S and halogens that lie over 1.2 Å from the starting places that they best match: 1 Hf (up to 3.2 Å; 1 lifted by over 1.5 Å, and at most 2.4). Still whole: 0 of the 14 HF. New bonds among the surface's own atoms: 1 Hf–O. Formed, and still on the surface: 5 H₂O (4 bonded to an atom of the surface).", "r²SCAN+rVV10": -1.56, "RPBE": -0.95, "rev-vdW-DF2": -1.35, "HSE06": -1.29}, {"member": "Cl", "note": "Back bonds broken in the cell: 11. Added atoms that lie beneath a neighbour, other than H on N, O or a halogen: 2. Atoms other than H, N, O, S and halogens that lie over 1.2 Å from the starting places that they best match: 1 Hf (up to 5.5 Å; 1 lifted by over 1.5 Å, and at most 4.7). Still whole: 1 of the 14 HCl. New bonds among the surface's own atoms: 2 Hf–O. Formed, and still on the surface: 2 H₂O (2 bonded to an atom of the surface) and 1 H₃O⁺.", "r²SCAN+rVV10": -1.12, "RPBE": -0.48, "rev-vdW-DF2": -0.96, "HSE06": -0.85}, {"member": "Br", "note": "Back bonds broken in the cell: 6. Added atoms that lie beneath a neighbour, other than H on N, O or a halogen: 0. Still whole: 6 of the 14 HBr. New bonds among the surface's own atoms: 3 Hf–O. Formed, and still on the surface: 3 H₂O (3 bonded to an atom of the surface).", "r²SCAN+rVV10": -1.05, "RPBE": -0.36, "rev-vdW-DF2": -0.89, "HSE06": -0.75}], "agreement": {"margin": 0.03, "all methods": {"on_each_member's_sign": {"agree": 3, "disagree": 0}, "on_each_pair's_order": {"agree": 3, "disagree": 0}}, "RPBE against r²SCAN+rVV10": {"on_each_member's_sign": {"agree": 3, "disagree": 0}, "on_each_pair's_order": {"agree": 3, "disagree": 0}, "mean_difference": 0.647, "mean_absolute_difference_as_percent_of_the_mean_size": 52.0, "mean_absolute_difference_in_changes_between_members_as_percent_of_their_mean_size": 15.7}, "rev-vdW-DF2 against r²SCAN+rVV10": {"on_each_member's_sign": {"agree": 3, "disagree": 0}, "on_each_pair's_order": {"agree": 3, "disagree": 0}, "mean_difference": 0.177, "mean_absolute_difference_as_percent_of_the_mean_size": 14.2, "mean_absolute_difference_in_changes_between_members_as_percent_of_their_mean_size": 9.8}, "HSE06 against r²SCAN+rVV10": {"on_each_member's_sign": {"agree": 3, "disagree": 0}, "on_each_pair's_order": {"agree": 3, "disagree": 0}, "mean_difference": 0.28, "mean_absolute_difference_as_percent_of_the_mean_size": 22.5, "mean_absolute_difference_in_changes_between_members_as_percent_of_their_mean_size": 5.9}}}, {"quantity": "the rise of the vacuum level over the slab's inside, in eV", "methods_and_checks": ["r²SCAN+rVV10, on the lowest structures that a search on learned potentials and DFT's relaxations found. A mean or a change counts from the starting surface. RPBE, rev-vdW-DF2 and HSE06 are single points on the r²SCAN+rVV10 structures and lattice, and of those only rev-vdW-DF2 has dispersion. The cell keeps the untreated lattice, so a modified layer can be strained. Energies have no zero-point, thermal or spin–orbit terms, and none is a barrier. These values haven't been checked against measurements. A rebuilt layer's shift of levels depends on the structure that its search ended in, which all the methods share. In 76 such layers a second search moved it by a mean 22% (0.24 eV) in r²SCAN+rVV10, and by up to 2 eV, with a change of sign. It moved 78 plain overlayers' shifts by a mean 4%, and seven of those by 0.05 to 0.5 eV."], "members": [{"member": "F", "r²SCAN+rVV10": 0.02, "RPBE": 0.05, "rev-vdW-DF2": -0.05, "HSE06": 0.12}, {"member": "Cl", "r²SCAN+rVV10": 2.02, "RPBE": 2.05, "rev-vdW-DF2": 1.86, "HSE06": 2.14}, {"member": "Br", "rev-vdW-DF2": 1.13, "HSE06": 1.35}]}, {"quantity": "the energy to take off HfX₄(g), in eV", "methods_and_checks": ["r²SCAN+rVV10. Each value is one local removal from the lowest structure that a search found, with ligands from within 5 Å. What stays behind was only relaxed, so a value is an upper bound, and can jump by several eV between members with the atom that was within reach and how well its hole heals. All the methods share those structures, so their agreement doesn't make such a jump a trend in etching. None has been checked against a measurement. RPBE, rev-vdW-DF2 and HSE06 are single points on the r²SCAN+rVV10 structures and lattice, and of those only rev-vdW-DF2 has dispersion. The cell keeps the untreated lattice, so a modified layer can be strained. Energies have no zero-point, thermal or spin–orbit terms, and none is a barrier."], "members": [{"member": "F", "note": "Bonds cut: 2 Hf–F and 1 Hf–O. It had 4 of its 4 ligands already.", "r²SCAN+rVV10": 3.23, "RPBE": 1.61, "rev-vdW-DF2": 2.67, "HSE06": 2.47}, {"member": "Cl", "note": "Bonds cut: 2 Hf–Cl. It had 4 of its 4 ligands already.", "r²SCAN+rVV10": 1.56, "RPBE": -0.05, "rev-vdW-DF2": 1.29, "HSE06": 0.75}, {"member": "Br", "note": "Bonds cut: 6 Hf–O, 2 Hf–Br and 3 Br–H. It had 1 of its 4 ligands, but by the net change it left 1 of those behind, and took 4 from other atoms. With the rest in its lowest known form it would be 3.01 eV in r²SCAN+rVV10.", "RPBE": 0.09, "rev-vdW-DF2": 3.15, "HSE06": 2.25}]}, {"quantity": "the energy to take off H₂O(g), in eV", "methods_and_checks": ["r²SCAN+rVV10. Each value is one local removal from the lowest structure that a search found, with ligands from within 5 Å. What stays behind was only relaxed, so a value is an upper bound, and can jump by several eV between members with the atom that was within reach and how well its hole heals. All the methods share those structures, so their agreement doesn't make such a jump a trend in etching. None has been checked against a measurement. RPBE, rev-vdW-DF2 and HSE06 are single points on the r²SCAN+rVV10 structures and lattice, and of those only rev-vdW-DF2 has dispersion. The cell keeps the untreated lattice, so a modified layer can be strained. Energies have no zero-point, thermal or spin–orbit terms, and none is a barrier."], "members": [{"member": "F", "note": "Bonds cut: none. It had 2 of its 2 ligands already.", "r²SCAN+rVV10": 1.01, "RPBE": 0.57, "rev-vdW-DF2": 0.94, "HSE06": 0.81}, {"member": "Cl", "note": "Bonds cut: 1 Hf–O, 1 O–H and 1 Cl–H. It had 2 of its 2 ligands, but by the net change it left 1 of those behind, and took 1 from other atoms.", "r²SCAN+rVV10": 0.94, "RPBE": 0.55, "rev-vdW-DF2": 0.86, "HSE06": 0.7}, {"member": "Br", "note": "Bonds cut: 1 Hf–O. It had 2 of its 2 ligands already.", "RPBE": 0.74, "rev-vdW-DF2": 1.03, "HSE06": 1.01}]}]}